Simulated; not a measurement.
{"series": "Mg at the Σ11 (113)[1-10] symmetric tilt boundary of fcc metals", "what_changes": "the host", "about": "These values are gathered from the members' own records, and the series may have further members that aren't given here. A pair of members is compared in the methods that have both. The methods disagree on it if two put it in opposite orders, each by more than any stated margin, and it's otherwise too close to tell if one is within that margin. Signs are counted likewise. A percentage is null where the mean size is within the margin. Agreement between methods doesn't show that they're right.", "quantities": [{"quantity": "segregation energy, in eV: the guest's lowest form at the boundary less its lowest in the bulk, so negative where it's bound", "methods_and_checks": ["r²SCAN relaxations, from a learned potential's search, with the other methods as single points on those structures, scaled to their own lattices. They're at 0 K, with one guest in a small periodic cell. In our tests on 14 cases in metals, twice the area moved the lowest segregation energy by 0.04 eV on average (6% of the mean size, and at most 0.20 eV), and the change in the work of separation by 0.05 eV on average (5% of the mean size, and at most 0.39 eV). Harder searches on other potentials found a form over 0.05 eV lower, in the bulk or at the boundary, in none of 40 random cases, and on the faces in 1 of 40. This sort missed its lab check, of segregation energies in metals. Differences between guests' enthalpies in one metal were off by 0.43 eV, or 139% of their measured size. The median of three of our higher-energy boundaries stood for a polycrystal. Ours is the lowest site's energy at 0 K, while a measurement is made hot, and averages over many sites."], "members": [{"member": "Al", "r²SCAN": -0.13, "PBEsol": -0.12, "RPBE": -0.12}, {"member": "Cu", "r²SCAN": -0.24, "PBEsol": -0.26, "RPBE": -0.21}, {"member": "Rh", "r²SCAN": -0.2, "PBEsol": -0.23, "RPBE": -0.21}, {"member": "Ir", "r²SCAN": -0.21, "PBEsol": -0.25, "RPBE": -0.24}], "agreement": {"margin": 0.05, "all methods": {"on_each_member's_sign": {"agree": 4, "disagree": 0}, "on_each_pair's_order": {"agree": 3, "disagree": 0, "too_close_to_tell": 3}}, "PBEsol against r²SCAN": {"on_each_member's_sign": {"agree": 4, "disagree": 0}, "on_each_pair's_order": {"agree": 3, "disagree": 0, "too_close_to_tell": 3}, "mean_difference": -0.02, "mean_absolute_difference_as_percent_of_the_mean_size": 12.8, "mean_absolute_difference_in_changes_between_members_as_percent_of_their_mean_size": 47.1}, "RPBE against r²SCAN": {"on_each_member's_sign": {"agree": 4, "disagree": 0}, "on_each_pair's_order": {"agree": 3, "disagree": 0, "too_close_to_tell": 3}, "mean_difference": 0.0, "mean_absolute_difference_as_percent_of_the_mean_size": 10.3, "mean_absolute_difference_in_changes_between_members_as_percent_of_their_mean_size": 58.8}}}, {"quantity": "change in the ideal work of separation, in eV for each guest, when the boundary is parted into two free faces, with the guest in its lowest form on or just under either face", "methods_and_checks": ["r²SCAN relaxations, from a learned potential's search, with the other methods as single points on those structures, scaled to their own lattices. They're at 0 K, with one guest in a small periodic cell. In our tests on 14 cases in metals, twice the area moved the lowest segregation energy by 0.04 eV on average (6% of the mean size, and at most 0.20 eV), and the change in the work of separation by 0.05 eV on average (5% of the mean size, and at most 0.39 eV). Harder searches on other potentials found a form over 0.05 eV lower, in the bulk or at the boundary, in none of 40 random cases, and on the faces in 1 of 40. This sort passed its lab check, of the sign of a guest's effect on cohesion in metals. Most of those measurements are loose, and the size of the change is unchecked."], "members": [{"member": "Al", "r²SCAN": -0.24, "PBEsol": -0.24, "RPBE": -0.17}, {"member": "Cu", "r²SCAN": -0.55, "PBEsol": -0.6, "RPBE": -0.26}, {"member": "Rh", "r²SCAN": -0.69, "PBEsol": -0.91, "RPBE": -0.47}, {"member": "Ir", "r²SCAN": -1.13, "PBEsol": -1.35, "RPBE": -0.94}], "agreement": {"margin": 0.05, "all methods": {"on_each_member's_sign": {"agree": 4, "disagree": 0}, "on_each_pair's_order": {"agree": 6, "disagree": 0}}, "PBEsol against r²SCAN": {"on_each_member's_sign": {"agree": 4, "disagree": 0}, "on_each_pair's_order": {"agree": 6, "disagree": 0}, "mean_difference": -0.123, "mean_absolute_difference_as_percent_of_the_mean_size": 18.8, "mean_absolute_difference_in_changes_between_members_as_percent_of_their_mean_size": 29.5}, "RPBE against r²SCAN": {"on_each_member's_sign": {"agree": 4, "disagree": 0}, "on_each_pair's_order": {"agree": 6, "disagree": 0}, "mean_difference": 0.192, "mean_absolute_difference_as_percent_of_the_mean_size": 29.5, "mean_absolute_difference_in_changes_between_members_as_percent_of_their_mean_size": 24.6}}}]}